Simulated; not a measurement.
{"formula": "CsBe2H5", "space_group": "P4_132", "property": "effective masses", "method": {"name": "r²SCAN without spin–orbit coupling or phonons, as the bare bands' conductivity masses, averaged over each edge's carriers at 300 K", "program": "The DFT code and BoltzTraP2 26.3.1", "known_error": "We have no test on bands as narrow as its holes', whose masses depend strongly on the functional, and whose real carriers often hop as small polarons, while in our tests the electrons' masses of 12 semiconductors were 8% off HSE06's."}, "notes": ["The distance to the next band is the least at one k-point, among the states within 0.1 eV of the edge.", "Coordinates of k are in the reciprocal axes of the conventional cell.", "The remaining notes are on the crystal's structure and ground state.", "The gap in r²SCAN is typically 20 to 30% too narrow, by our tests."], "structure": {"cell": {"a": 7.37}, "sites": [["Cs", "4a", 0.375, 0.375, 0.375], ["Be", "8c", 0.0994, 0.0994, 0.0994], ["H", "8c", 0.759, 0.759, 0.759], ["H", "12d", 0.125, 0.0377, 0.2877]], "relaxed_in": "r²SCAN", "starting_structure": "a guess, made by putting other elements into another crystal's structure, and relaxing or resizing it with learned potentials"}, "values": {"electron_mass_mₑ": 1.6, "electron_density_of_states_mass_mₑ": 6.4, "effective_density_of_conduction_states_at_300_K_per_cm3": 4.1e+20, "conduction_bottom_at": "near k = (0.33, 0, 0)", "distance_to_the_next_conduction_band_eV": 0.0, "hole_mass_mₑ": 3.3, "hole_density_of_states_mass_mₑ": 7.5, "effective_density_of_valence_states_at_300_K_per_cm3": 5.1e+20, "valence_top_at": "near k = (0.2, 0, 0)", "distance_to_the_next_valence_band_eV": 0.02}, "ground_state": {"method": "r²SCAN", "program": "dft", "energy_above_hull_meV_per_atom": 0, "magnetic_order": "none"}, "run_times": {"this_property": ["r²SCAN single point with band energies, 2 runs (32 atoms, 3×3×3 k-mesh): 9 s (bands at 14 k-points) and 13 s (bands at 2 k-points) on 4 vCPUs (Intel Xeon).", "r²SCAN single point with band energies, 5 runs (32 atoms, 3×3×3 k-mesh): from 11 s (bands at 217 k-points) to 24 s (bands at 320 k-points) on 16 vCPUs, summing to 79 s.", "BoltzTraP2, band interpolation and Boltzmann transport (32 atoms, 9 bands, 462 irreducible k-points): 13 s on 4 vCPUs (Intel Xeon).", "Together these used 23 vCPU-minutes."]}}